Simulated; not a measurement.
{"series": "Reactions of Si(CH3)3(N(CH3)2), by its Si–N(CH3)2, at models of a dielectric's sites", "what_changes": "the site", "about": "These values are gathered from the members' own records, and the series may have further members that aren't given here. A pair of members is compared in the methods that have both. The methods disagree on it if two put it in opposite orders, each by more than any stated margin, and it's otherwise too close to tell if one is within that margin. Signs are counted likewise. A percentage is null where the mean size is within the margin. Agreement between methods doesn't show that they're right.", "quantities": [{"quantity": "the reaction's enthalpy at 298 K, in kJ/mol", "methods_and_checks": ["Single points in def2-TZVPD in PySCF, on ωB97X-D3(BJ) structures (or in a few cases ωB97X-V's) that the learned potential OrbMol-v2 proposed, with harmonic thermal terms. Each is one reaction of free molecules in the gas, which was listed by rule, and the pair may react faster in another way. Against measurements on small molecules, ωB97M-V missed three of our five marks. Its reaction enthalpies are off by 7 kJ/mol on average (8%) in 27 cases with no transition metal, which passed, and by 20 (24%) in 14 with one, which missed. Its 16 rates of abstraction are off threefold on average, which passed. Its 12 other rates are off twentyfold, and their changes between like cases by 106%, which missed. The worst are its only two of transition metals: Ti(NMe2)4 with NH3 is ten million times too slow, for no known reason, and Fe(CO)4 with H2, which changes spin, 20,000 times too fast. Its 20 activation energies are off by 7 kJ/mol (42%), which missed. In that order CCSD(T), which lacks that Ti case, is off by 6%, 16%, elevenfold, eightfold and 21%. Four more cases have no calculated rate. Nearly all the rates are of silanes and germanes, and none is of Mo, W, Ru, Rh or Ir, nor of an exchange between centres, a silylation, an addition to an oxo or a transfer of O. The second reactant is a small molecule that stands for one site of a surface, and its other groups only cap the bonds that would go on into the solid. It's free in the gas, so it lacks the solid's stiffness, crowding and neighbouring sites, and a cap that bends round and binds can set a value or a trend. Each molecule is taken as a monomer, though some dimerise, as many of Al's do. No site's model was checked against a measurement on a surface. So a small difference between two sites may be chance."], "members": [{"member": "a carbosilane ring of two Si (a low-k SiOCH, as cyclo[CH2SiH2CH2SiH2]), at its Si–C: Si(CH3)3(N(CH3)2) + cyclo[CH2SiH2CH2SiH2] → Si(CH3)3(CH2SiH2CH2SiH2N(CH3)2)", "ωB97M-V": -93.9, "PW6B95-D3(BJ)": -89.7, "PBE0-D3(BJ)": -94.0, "r²SCAN-D4": -91.4}, {"member": "a chloride (silica, as SiCl(OSiH3)3), at its Si–Cl: Si(CH3)3(N(CH3)2) + SiCl(OSiH3)3 → SiCl(CH3)3 + Si(OSiH3)3(N(CH3)2)", "note": "Its own record has doubts.", "ωB97M-V": -30.4, "PW6B95-D3(BJ)": -31.8, "PBE0-D3(BJ)": -31.8, "r²SCAN-D4": -30.5}, {"member": "a fluoride (silica, as SiF(OSiH3)3), at its Si–F: Si(CH3)3(N(CH3)2) + SiF(OSiH3)3 → SiF(CH3)3 + Si(OSiH3)3(N(CH3)2)", "ωB97M-V": -19.0, "PW6B95-D3(BJ)": -18.8, "PBE0-D3(BJ)": -18.8, "r²SCAN-D4": -19.3}, {"member": "a geminal silanol (silica, as Si(OH)2(OSiH3)2), at its H–OSi(OH)(OSiH3)2: Si(CH3)3(N(CH3)2) + Si(OH)2(OSiH3)2 → Si(CH3)3(OSi(OH)(OSiH3)2) + HN(CH3)2", "ωB97M-V": -74.1, "PW6B95-D3(BJ)": -78.2, "PBE0-D3(BJ)": -73.6, "r²SCAN-D4": -76.4}, {"member": "a hydride (silica, as SiH(OSiH3)3), at its H–Si(OSiH3)3: Si(CH3)3(N(CH3)2) + SiH(OSiH3)3 → Si(CH3)3(Si(OSiH3)3) + HN(CH3)2", "ωB97M-V": 74.0, "PW6B95-D3(BJ)": 63.1, "PBE0-D3(BJ)": 54.4, "r²SCAN-D4": 65.4}, {"member": "a hydride (silica, as SiH(OSiH3)3), at its Si–H: Si(CH3)3(N(CH3)2) + SiH(OSiH3)3 → SiH(CH3)3 + Si(OSiH3)3(N(CH3)2)", "ωB97M-V": -19.9, "PW6B95-D3(BJ)": -19.8, "PBE0-D3(BJ)": -21.6, "r²SCAN-D4": -22.6}, {"member": "a hydride on nitride (silicon nitride, as SiH(NH2)3), at its Si–H: Si(CH3)3(N(CH3)2) + SiH(NH2)3 → SiH(CH3)3 + Si(NH2)3(N(CH3)2)", "ωB97M-V": -14.0, "PW6B95-D3(BJ)": -15.0, "PBE0-D3(BJ)": -15.0, "r²SCAN-D4": -15.3}, {"member": "a hydroperoxide (silica, as Si(OOH)(OSiH3)3), at its H–OOSi(OSiH3)3: Si(CH3)3(N(CH3)2) + Si(OOH)(OSiH3)3 → Si(CH3)3(OOSi(OSiH3)3) + HN(CH3)2", "note": "Its own record has doubts.", "ωB97M-V": -61.4, "PW6B95-D3(BJ)": -64.7, "PBE0-D3(BJ)": -58.5, "r²SCAN-D4": -64.3}, {"member": "a lone silanol (silica, as Si(OH)(OSiH3)3), at its H–OSi(OSiH3)3: Si(CH3)3(N(CH3)2) + Si(OH)(OSiH3)3 → Si(CH3)3(OSi(OSiH3)3) + HN(CH3)2", "ωB97M-V": -75.6, "PW6B95-D3(BJ)": -80.3, "PBE0-D3(BJ)": -75.4, "r²SCAN-D4": -78.0}, {"member": "a lone silanol (silica, as Si(OH)(OSiH3)3), at its Si–OH: Si(CH3)3(N(CH3)2) + Si(OH)(OSiH3)3 → Si(OH)(CH3)3 + Si(OSiH3)3(N(CH3)2)", "note": "Its own record has doubts.", "ωB97M-V": -7.2, "PW6B95-D3(BJ)": -8.4, "PBE0-D3(BJ)": -7.8, "r²SCAN-D4": -7.1}, {"member": "a lone silanol, in its smallest model (silica, as SiH3OH), at its H–OSiH3: Si(CH3)3(N(CH3)2) + SiH3OH → Si(CH3)3(OSiH3) + HN(CH3)2", "ωB97M-V": -67.7, "PW6B95-D3(BJ)": -70.6, "PBE0-D3(BJ)": -66.2, "r²SCAN-D4": -70.9}, {"member": "a methoxy group (silica, as Si(OCH3)(OSiH3)3), at its C–OSi(OSiH3)3: Si(CH3)3(N(CH3)2) + Si(OCH3)(OSiH3)3 → Si(CH3)3(OSi(OSiH3)3) + N(CH3)3", "ωB97M-V": -114.8, "PW6B95-D3(BJ)": -115.7, "PBE0-D3(BJ)": -114.3, "r²SCAN-D4": -117.5}, {"member": "a methoxy group (silica, as Si(OCH3)(OSiH3)3), at its Si–OCH3: Si(CH3)3(N(CH3)2) + Si(OCH3)(OSiH3)3 → Si(CH3)3(OCH3) + Si(OSiH3)3(N(CH3)2)", "note": "Its own record has doubts.", "ωB97M-V": -6.1, "PW6B95-D3(BJ)": -7.1, "PBE0-D3(BJ)": -6.7, "r²SCAN-D4": -5.9}, {"member": "a methyl (a low-k SiOCH, as Si(CH3)(OSiH3)3), at its Si–CH3: Si(CH3)3(N(CH3)2) + Si(CH3)(OSiH3)3 → Si(CH3)4 + Si(OSiH3)3(N(CH3)2)", "ωB97M-V": -7.5, "PW6B95-D3(BJ)": -6.6, "PBE0-D3(BJ)": -8.7, "r²SCAN-D4": -9.0}, {"member": "a pair of neighbouring silanols (silica, as HOSiH2OSiH2OH), at its H–OSiH2OSiH2OH: Si(CH3)3(N(CH3)2) + HOSiH2OSiH2OH → Si(CH3)3(OSiH2OSiH2OH) + HN(CH3)2", "note": "Its own record has doubts.", "ωB97M-V": -71.6, "PW6B95-D3(BJ)": -76.9, "PBE0-D3(BJ)": -71.1, "r²SCAN-D4": -74.1}, {"member": "a phenolic hydroxyl (an oxidised carbon mask, or a resist, as C6H5OH), at its H–OC6H5: Si(CH3)3(N(CH3)2) + C6H5OH → Si(CH3)3(OC6H5) + HN(CH3)2", "note": "Its own record has doubts.", "ωB97M-V": -49.9, "PW6B95-D3(BJ)": -50.6, "PBE0-D3(BJ)": -46.3, "r²SCAN-D4": -50.0}, {"member": "a silanol beside a fluoride (silica, as SiF(OH)(OSiH3)2), at its H–OSiF(OSiH3)2: Si(CH3)3(N(CH3)2) + SiF(OH)(OSiH3)2 → Si(CH3)3(OSiF(OSiH3)2) + HN(CH3)2", "ωB97M-V": -74.7, "PW6B95-D3(BJ)": -79.7, "PBE0-D3(BJ)": -74.4, "r²SCAN-D4": -76.7}, {"member": "a silanol beside a methyl (a low-k SiOCH, as Si(OH)(CH3)(OSiH3)2), at its H–OSi(CH3)(OSiH3)2: Si(CH3)3(N(CH3)2) + Si(OH)(CH3)(OSiH3)2 → Si(CH3)(OSiH3)2(OSi(CH3)3) + HN(CH3)2", "note": "Its own record has doubts.", "ωB97M-V": -76.2, "PW6B95-D3(BJ)": -82.1, "PBE0-D3(BJ)": -75.3, "r²SCAN-D4": -77.7}, {"member": "a silanol on nitride (silicon nitride, as Si(OH)(NH2)3), at its H–OSi(NH2)3: Si(CH3)3(N(CH3)2) + Si(OH)(NH2)3 → Si(CH3)3(OSi(NH2)3) + HN(CH3)2", "ωB97M-V": -69.2, "PW6B95-D3(BJ)": -72.7, "PBE0-D3(BJ)": -67.5, "r²SCAN-D4": -71.6}, {"member": "a silanone, which is an Si=O (silica, as Si(O)(OSiH3)2), at its Si–O: Si(CH3)3(N(CH3)2) + Si(O)(OSiH3)2 → Si(CH3)3(OSi(OSiH3)2(N(CH3)2))", "ωB97M-V": -334.4, "PW6B95-D3(BJ)": -333.3, "PBE0-D3(BJ)": -335.8, "r²SCAN-D4": -331.7}, {"member": "a silazane ring of two Si (silicon nitride, as cyclo[NHSiH2NHSiH2]), at its H–cyclo[NSiH2NHSiH2]: Si(CH3)3(N(CH3)2) + cyclo[NHSiH2NHSiH2] → Si(CH3)3(cyclo[NSiH2NHSiH2]) + HN(CH3)2", "note": "Its own record has doubts.", "ωB97M-V": -26.9, "PW6B95-D3(BJ)": -29.8, "PBE0-D3(BJ)": -30.4, "r²SCAN-D4": -29.0}, {"member": "a silazane ring of two Si (silicon nitride, as cyclo[NHSiH2NHSiH2]), at its Si–N: Si(CH3)3(N(CH3)2) + cyclo[NHSiH2NHSiH2] → Si(CH3)3(NHSiH2NHSiH2N(CH3)2)", "note": "Its own record has doubts.", "ωB97M-V": -115.9, "PW6B95-D3(BJ)": -110.6, "PBE0-D3(BJ)": -117.0, "r²SCAN-D4": -116.7}, {"member": "a siloxane ring of four Si (silica, as cyclo[OSiH2OSiH2OSiH2OSiH2]), at its Si–O: Si(CH3)3(N(CH3)2) + cyclo[OSiH2OSiH2OSiH2OSiH2] → Si(CH3)3(OSiH2OSiH2OSiH2OSiH2N(CH3)2)", "ωB97M-V": -36.6, "PW6B95-D3(BJ)": -43.1, "PBE0-D3(BJ)": -37.2, "r²SCAN-D4": -35.4}, {"member": "a siloxane ring of three Si (silica, as cyclo[OSiH2OSiH2OSiH2]), at its Si–O: Si(CH3)3(N(CH3)2) + cyclo[OSiH2OSiH2OSiH2] → Si(CH3)3(OSiH2OSiH2OSiH2N(CH3)2)", "ωB97M-V": -52.5, "PW6B95-D3(BJ)": -57.7, "PBE0-D3(BJ)": -54.3, "r²SCAN-D4": -52.1}, {"member": "a siloxane ring of two Si (silica, as cyclo[OSiH2OSiH2]), at its Si–O: Si(CH3)3(N(CH3)2) + cyclo[OSiH2OSiH2] → Si(CH3)3(OSiH2OSiH2N(CH3)2)", "note": "Its own record has doubts.", "ωB97M-V": -161.3, "PW6B95-D3(BJ)": -159.2, "PBE0-D3(BJ)": -162.6, "r²SCAN-D4": -163.1}, {"member": "an amino group (silicon nitride, as Si(NH2)4), at its H–NHSi(NH2)3: Si(CH3)3(N(CH3)2) + Si(NH2)4 → Si(CH3)3(NHSi(NH2)3) + HN(CH3)2", "ωB97M-V": -13.8, "PW6B95-D3(BJ)": -16.3, "PBE0-D3(BJ)": -15.2, "r²SCAN-D4": -14.3}, {"member": "an amino group (silicon nitride, as Si(NH2)4), at its Si–NH2: Si(CH3)3(N(CH3)2) + Si(NH2)4 → Si(CH3)3(NH2) + Si(NH2)3(N(CH3)2)", "ωB97M-V": 2.8, "PW6B95-D3(BJ)": 1.9, "PBE0-D3(BJ)": 2.2, "r²SCAN-D4": 2.8}, {"member": "an amino group on oxide (silicon oxynitride, as Si(NH2)(OSiH3)3), at its H–NHSi(OSiH3)3: Si(CH3)3(N(CH3)2) + Si(NH2)(OSiH3)3 → Si(CH3)3(NHSi(OSiH3)3) + HN(CH3)2", "ωB97M-V": -21.0, "PW6B95-D3(BJ)": -24.6, "PBE0-D3(BJ)": -23.6, "r²SCAN-D4": -21.2}, {"member": "an amino group on oxide (silicon oxynitride, as Si(NH2)(OSiH3)3), at its Si–NH2: Si(CH3)3(N(CH3)2) + Si(NH2)(OSiH3)3 → Si(CH3)3(NH2) + Si(OSiH3)3(N(CH3)2)", "note": "Its own record has doubts.", "ωB97M-V": -3.2, "PW6B95-D3(BJ)": -4.1, "PBE0-D3(BJ)": -3.7, "r²SCAN-D4": -3.5}, {"member": "an imide bridge (silicon nitride, as SiH3NHSiH3), at its H–N(SiH3)2: Si(CH3)3(N(CH3)2) + SiH3NHSiH3 → Si(CH3)3(N(SiH3)2) + HN(CH3)2", "ωB97M-V": -18.6, "PW6B95-D3(BJ)": -22.0, "PBE0-D3(BJ)": -21.0, "r²SCAN-D4": -19.2}, {"member": "an oxygen vacancy, which is an Si–Si bond (silica, as Si(OH)3(Si(OH)3)), at its Si–Si(OH)3: Si(CH3)3(N(CH3)2) + Si(OH)3(Si(OH)3) → Si(CH3)3(Si(OH)3) + Si(OH)3(N(CH3)2)", "note": "Its own record has doubts.", "ωB97M-V": -17.1, "PW6B95-D3(BJ)": -18.7, "PBE0-D3(BJ)": -19.5, "r²SCAN-D4": -18.2}, {"member": "boron's hydroxyl (silica, as B(OH)(OSiH3)2), at its H–OB(OSiH3)2: Si(CH3)3(N(CH3)2) + B(OH)(OSiH3)2 → Si(CH3)3(OB(OSiH3)2) + HN(CH3)2", "note": "Its own record has doubts.", "ωB97M-V": -60.1, "PW6B95-D3(BJ)": -62.3, "PBE0-D3(BJ)": -57.7, "r²SCAN-D4": -62.4}], "agreement": {"margin": 4.0, "all methods": {"on_each_member's_sign": {"agree": 30, "disagree": 0, "too_close_to_tell": 2}, "on_each_pair's_order": {"agree": 455, "disagree": 0, "too_close_to_tell": 41}}, "PW6B95-D3(BJ) against ωB97M-V": {"on_each_member's_sign": {"agree": 30, "disagree": 0, "too_close_to_tell": 2}, "on_each_pair's_order": {"agree": 458, "disagree": 0, "too_close_to_tell": 38}, "mean_difference": -2.11, "mean_absolute_difference_as_percent_of_the_mean_size": 5.1, "mean_absolute_difference_in_changes_between_members_as_percent_of_their_mean_size": 5.4}, "PBE0-D3(BJ) against ωB97M-V": {"on_each_member's_sign": {"agree": 30, "disagree": 0, "too_close_to_tell": 2}, "on_each_pair's_order": {"agree": 459, "disagree": 0, "too_close_to_tell": 37}, "mean_difference": -0.956, "mean_absolute_difference_as_percent_of_the_mean_size": 3.3, "mean_absolute_difference_in_changes_between_members_as_percent_of_their_mean_size": 4.6}, "r²SCAN-D4 against ωB97M-V": {"on_each_member's_sign": {"agree": 30, "disagree": 0, "too_close_to_tell": 2}, "on_each_pair's_order": {"agree": 459, "disagree": 0, "too_close_to_tell": 37}, "mean_difference": -1.22, "mean_absolute_difference_as_percent_of_the_mean_size": 2.8, "mean_absolute_difference_in_changes_between_members_as_percent_of_their_mean_size": 3.2}}}, {"quantity": "the enthalpy of the fastest path's highest saddle over the free reactants at 298 K, in kJ/mol", "methods_and_checks": ["Single points in def2-TZVPD in PySCF, on ωB97X-D3(BJ) structures (or in a few cases ωB97X-V's) that the learned potential OrbMol-v2 proposed, with harmonic thermal terms. Each is one reaction of free molecules in the gas, which was listed by rule, and the pair may react faster in another way. Against measurements on small molecules, ωB97M-V missed three of our five marks. Its reaction enthalpies are off by 7 kJ/mol on average (8%) in 27 cases with no transition metal, which passed, and by 20 (24%) in 14 with one, which missed. Its 16 rates of abstraction are off threefold on average, which passed. Its 12 other rates are off twentyfold, and their changes between like cases by 106%, which missed. The worst are its only two of transition metals: Ti(NMe2)4 with NH3 is ten million times too slow, for no known reason, and Fe(CO)4 with H2, which changes spin, 20,000 times too fast. Its 20 activation energies are off by 7 kJ/mol (42%), which missed. In that order CCSD(T), which lacks that Ti case, is off by 6%, 16%, elevenfold, eightfold and 21%. Four more cases have no calculated rate. Nearly all the rates are of silanes and germanes, and none is of Mo, W, Ru, Rh or Ir, nor of an exchange between centres, a silylation, an addition to an oxo or a transfer of O. The second reactant is a small molecule that stands for one site of a surface, and its other groups only cap the bonds that would go on into the solid. It's free in the gas, so it lacks the solid's stiffness, crowding and neighbouring sites, and a cap that bends round and binds can set a value or a trend. Each molecule is taken as a monomer, though some dimerise, as many of Al's do. No site's model was checked against a measurement on a surface. So a small difference between two sites may be chance."], "members": [{"member": "a carbosilane ring of two Si (a low-k SiOCH, as cyclo[CH2SiH2CH2SiH2]), at its Si–C: Si(CH3)3(N(CH3)2) + cyclo[CH2SiH2CH2SiH2] → Si(CH3)3(CH2SiH2CH2SiH2N(CH3)2)", "ωB97M-V": 129.7, "PW6B95-D3(BJ)": 128.2, "PBE0-D3(BJ)": 131.6, "r²SCAN-D4": 136.6}, {"member": "a chloride (silica, as SiCl(OSiH3)3), at its Si–Cl: Si(CH3)3(N(CH3)2) + SiCl(OSiH3)3 → SiCl(CH3)3 + Si(OSiH3)3(N(CH3)2)", "note": "Its own record has doubts.", "ωB97M-V": 83.1, "PW6B95-D3(BJ)": 77.2, "PBE0-D3(BJ)": 90.6, "r²SCAN-D4": 95.3}, {"member": "a fluoride (silica, as SiF(OSiH3)3), at its Si–F: Si(CH3)3(N(CH3)2) + SiF(OSiH3)3 → SiF(CH3)3 + Si(OSiH3)3(N(CH3)2)", "ωB97M-V": 64.8, "PW6B95-D3(BJ)": 65.7, "PBE0-D3(BJ)": 75.6, "r²SCAN-D4": 73.2}, {"member": "a geminal silanol (silica, as Si(OH)2(OSiH3)2), at its H–OSi(OH)(OSiH3)2: Si(CH3)3(N(CH3)2) + Si(OH)2(OSiH3)2 → Si(CH3)3(OSi(OH)(OSiH3)2) + HN(CH3)2", "ωB97M-V": 18.5, "PW6B95-D3(BJ)": 19.7, "PBE0-D3(BJ)": 20.3, "r²SCAN-D4": 19.1}, {"member": "a hydride (silica, as SiH(OSiH3)3), at its H–Si(OSiH3)3: Si(CH3)3(N(CH3)2) + SiH(OSiH3)3 → Si(CH3)3(Si(OSiH3)3) + HN(CH3)2", "ωB97M-V": 182.6, "PW6B95-D3(BJ)": 179.6, "PBE0-D3(BJ)": 170.8, "r²SCAN-D4": 181.1}, {"member": "a hydride (silica, as SiH(OSiH3)3), at its Si–H: Si(CH3)3(N(CH3)2) + SiH(OSiH3)3 → SiH(CH3)3 + Si(OSiH3)3(N(CH3)2)", "ωB97M-V": 93.9, "PW6B95-D3(BJ)": 88.6, "PBE0-D3(BJ)": 86.6, "r²SCAN-D4": 89.3}, {"member": "a hydride on nitride (silicon nitride, as SiH(NH2)3), at its Si–H: Si(CH3)3(N(CH3)2) + SiH(NH2)3 → SiH(CH3)3 + Si(NH2)3(N(CH3)2)", "ωB97M-V": 94.9, "PW6B95-D3(BJ)": 90.9, "PBE0-D3(BJ)": 90.0, "r²SCAN-D4": 92.8}, {"member": "a hydroperoxide (silica, as Si(OOH)(OSiH3)3), at its H–OOSi(OSiH3)3: Si(CH3)3(N(CH3)2) + Si(OOH)(OSiH3)3 → Si(CH3)3(OOSi(OSiH3)3) + HN(CH3)2", "note": "Its own record has doubts.", "ωB97M-V": -9.2, "PW6B95-D3(BJ)": -9.4, "PBE0-D3(BJ)": 0.2, "r²SCAN-D4": -7.8}, {"member": "a lone silanol (silica, as Si(OH)(OSiH3)3), at its H–OSi(OSiH3)3: Si(CH3)3(N(CH3)2) + Si(OH)(OSiH3)3 → Si(CH3)3(OSi(OSiH3)3) + HN(CH3)2", "ωB97M-V": 15.7, "PW6B95-D3(BJ)": 16.2, "PBE0-D3(BJ)": 17.5, "r²SCAN-D4": 16.1}, {"member": "a lone silanol (silica, as Si(OH)(OSiH3)3), at its Si–OH: Si(CH3)3(N(CH3)2) + Si(OH)(OSiH3)3 → Si(OH)(CH3)3 + Si(OSiH3)3(N(CH3)2)", "note": "Its own record has doubts.", "ωB97M-V": 61.6, "PW6B95-D3(BJ)": 59.3, "PBE0-D3(BJ)": 65.5, "r²SCAN-D4": 68.4}, {"member": "a lone silanol, in its smallest model (silica, as SiH3OH), at its H–OSiH3: Si(CH3)3(N(CH3)2) + SiH3OH → Si(CH3)3(OSiH3) + HN(CH3)2", "ωB97M-V": 40.8, "PW6B95-D3(BJ)": 42.9, "PBE0-D3(BJ)": 39.7, "r²SCAN-D4": 36.8}, {"member": "a methoxy group (silica, as Si(OCH3)(OSiH3)3), at its C–OSi(OSiH3)3: Si(CH3)3(N(CH3)2) + Si(OCH3)(OSiH3)3 → Si(CH3)3(OSi(OSiH3)3) + N(CH3)3", "ωB97M-V": 254.2, "PW6B95-D3(BJ)": 249.2, "PBE0-D3(BJ)": 257.3, "r²SCAN-D4": 235.2}, {"member": "a methoxy group (silica, as Si(OCH3)(OSiH3)3), at its Si–OCH3: Si(CH3)3(N(CH3)2) + Si(OCH3)(OSiH3)3 → Si(CH3)3(OCH3) + Si(OSiH3)3(N(CH3)2)", "note": "Its own record has doubts.", "ωB97M-V": 55.4, "PW6B95-D3(BJ)": 52.8, "PBE0-D3(BJ)": 62.2, "r²SCAN-D4": 64.1}, {"member": "a methyl (a low-k SiOCH, as Si(CH3)(OSiH3)3), at its Si–CH3: Si(CH3)3(N(CH3)2) + Si(CH3)(OSiH3)3 → Si(CH3)4 + Si(OSiH3)3(N(CH3)2)", "ωB97M-V": 214.6, "PW6B95-D3(BJ)": 212.0, "PBE0-D3(BJ)": 219.2, "r²SCAN-D4": 221.1}, {"member": "a pair of neighbouring silanols (silica, as HOSiH2OSiH2OH), at its H–OSiH2OSiH2OH: Si(CH3)3(N(CH3)2) + HOSiH2OSiH2OH → Si(CH3)3(OSiH2OSiH2OH) + HN(CH3)2", "note": "The proton passes straight from the first OH. Its own record has other doubts.", "ωB97M-V": 20.0, "PW6B95-D3(BJ)": 21.6, "PBE0-D3(BJ)": 19.8, "r²SCAN-D4": 17.6}, {"member": "a phenolic hydroxyl (an oxidised carbon mask, or a resist, as C6H5OH), at its H–OC6H5: Si(CH3)3(N(CH3)2) + C6H5OH → Si(CH3)3(OC6H5) + HN(CH3)2", "note": "Its own record has doubts.", "ωB97M-V": 44.4, "PW6B95-D3(BJ)": 46.8, "PBE0-D3(BJ)": 43.6, "r²SCAN-D4": 40.3}, {"member": "a silanol beside a fluoride (silica, as SiF(OH)(OSiH3)2), at its H–OSiF(OSiH3)2: Si(CH3)3(N(CH3)2) + SiF(OH)(OSiH3)2 → Si(CH3)3(OSiF(OSiH3)2) + HN(CH3)2", "ωB97M-V": 13.6, "PW6B95-D3(BJ)": 15.6, "PBE0-D3(BJ)": 15.1, "r²SCAN-D4": 14.1}, {"member": "a silanol beside a methyl (a low-k SiOCH, as Si(OH)(CH3)(OSiH3)2), at its H–OSi(CH3)(OSiH3)2: Si(CH3)3(N(CH3)2) + Si(OH)(CH3)(OSiH3)2 → Si(CH3)(OSiH3)2(OSi(CH3)3) + HN(CH3)2", "note": "Its own record has doubts.", "ωB97M-V": 23.3, "PW6B95-D3(BJ)": 23.7, "PBE0-D3(BJ)": 23.4, "r²SCAN-D4": 23.7}, {"member": "a silanol on nitride (silicon nitride, as Si(OH)(NH2)3), at its H–OSi(NH2)3: Si(CH3)3(N(CH3)2) + Si(OH)(NH2)3 → Si(CH3)3(OSi(NH2)3) + HN(CH3)2", "ωB97M-V": 51.3, "PW6B95-D3(BJ)": 53.1, "PBE0-D3(BJ)": 50.5, "r²SCAN-D4": 48.7}, {"member": "a silanone, which is an Si=O (silica, as Si(O)(OSiH3)2), at its Si–O: Si(CH3)3(N(CH3)2) + Si(O)(OSiH3)2 → Si(CH3)3(OSi(OSiH3)2(N(CH3)2))", "note": "Its path has no saddle, so no barrier was found beyond the reaction's own enthalpy."}, {"member": "a silazane ring of two Si (silicon nitride, as cyclo[NHSiH2NHSiH2]), at its H–cyclo[NSiH2NHSiH2]: Si(CH3)3(N(CH3)2) + cyclo[NHSiH2NHSiH2] → Si(CH3)3(cyclo[NSiH2NHSiH2]) + HN(CH3)2", "note": "Its own record has doubts.", "ωB97M-V": 107.4, "PW6B95-D3(BJ)": 107.4, "PBE0-D3(BJ)": 98.9, "r²SCAN-D4": 101.3}, {"member": "a silazane ring of two Si (silicon nitride, as cyclo[NHSiH2NHSiH2]), at its Si–N: Si(CH3)3(N(CH3)2) + cyclo[NHSiH2NHSiH2] → Si(CH3)3(NHSiH2NHSiH2N(CH3)2)", "note": "Its own record has doubts.", "ωB97M-V": 41.6, "PW6B95-D3(BJ)": 40.0, "PBE0-D3(BJ)": 36.2, "r²SCAN-D4": 40.9}, {"member": "a siloxane ring of four Si (silica, as cyclo[OSiH2OSiH2OSiH2OSiH2]), at its Si–O: Si(CH3)3(N(CH3)2) + cyclo[OSiH2OSiH2OSiH2OSiH2] → Si(CH3)3(OSiH2OSiH2OSiH2OSiH2N(CH3)2)", "ωB97M-V": 90.6, "PW6B95-D3(BJ)": 84.6, "PBE0-D3(BJ)": 91.7, "r²SCAN-D4": 95.9}, {"member": "a siloxane ring of three Si (silica, as cyclo[OSiH2OSiH2OSiH2]), at its Si–O: Si(CH3)3(N(CH3)2) + cyclo[OSiH2OSiH2OSiH2] → Si(CH3)3(OSiH2OSiH2OSiH2N(CH3)2)", "ωB97M-V": 89.3, "PW6B95-D3(BJ)": 87.4, "PBE0-D3(BJ)": 88.9, "r²SCAN-D4": 92.9}, {"member": "a siloxane ring of two Si (silica, as cyclo[OSiH2OSiH2]), at its Si–O: Si(CH3)3(N(CH3)2) + cyclo[OSiH2OSiH2] → Si(CH3)3(OSiH2OSiH2N(CH3)2)", "note": "Its own record has doubts.", "ωB97M-V": 2.9, "PW6B95-D3(BJ)": 2.0, "PBE0-D3(BJ)": 5.5, "r²SCAN-D4": 6.9}, {"member": "an amino group (silicon nitride, as Si(NH2)4), at its H–NHSi(NH2)3: Si(CH3)3(N(CH3)2) + Si(NH2)4 → Si(CH3)3(NHSi(NH2)3) + HN(CH3)2", "ωB97M-V": 125.1, "PW6B95-D3(BJ)": 126.3, "PBE0-D3(BJ)": 117.3, "r²SCAN-D4": 118.2}, {"member": "an amino group (silicon nitride, as Si(NH2)4), at its Si–NH2: Si(CH3)3(N(CH3)2) + Si(NH2)4 → Si(CH3)3(NH2) + Si(NH2)3(N(CH3)2)", "ωB97M-V": 105.5, "PW6B95-D3(BJ)": 106.2, "PBE0-D3(BJ)": 108.9, "r²SCAN-D4": 109.5}, {"member": "an amino group on oxide (silicon oxynitride, as Si(NH2)(OSiH3)3), at its H–NHSi(OSiH3)3: Si(CH3)3(N(CH3)2) + Si(NH2)(OSiH3)3 → Si(CH3)3(NHSi(OSiH3)3) + HN(CH3)2", "ωB97M-V": 97.1, "PW6B95-D3(BJ)": 99.1, "PBE0-D3(BJ)": 92.9, "r²SCAN-D4": 94.7}, {"member": "an amino group on oxide (silicon oxynitride, as Si(NH2)(OSiH3)3), at its Si–NH2: Si(CH3)3(N(CH3)2) + Si(NH2)(OSiH3)3 → Si(CH3)3(NH2) + Si(OSiH3)3(N(CH3)2)", "note": "Its own record has doubts.", "ωB97M-V": 77.1, "PW6B95-D3(BJ)": 72.0, "PBE0-D3(BJ)": 74.6, "r²SCAN-D4": 80.2}, {"member": "an imide bridge (silicon nitride, as SiH3NHSiH3), at its H–N(SiH3)2: Si(CH3)3(N(CH3)2) + SiH3NHSiH3 → Si(CH3)3(N(SiH3)2) + HN(CH3)2", "ωB97M-V": 99.0, "PW6B95-D3(BJ)": 95.1, "PBE0-D3(BJ)": 94.6, "r²SCAN-D4": 98.1}, {"member": "an oxygen vacancy, which is an Si–Si bond (silica, as Si(OH)3(Si(OH)3)), at its Si–Si(OH)3: Si(CH3)3(N(CH3)2) + Si(OH)3(Si(OH)3) → Si(CH3)3(Si(OH)3) + Si(OH)3(N(CH3)2)", "note": "Its own record has doubts.", "ωB97M-V": 94.0, "PW6B95-D3(BJ)": 98.5, "PBE0-D3(BJ)": 101.4, "r²SCAN-D4": 104.8}, {"member": "boron's hydroxyl (silica, as B(OH)(OSiH3)2), at its H–OB(OSiH3)2: Si(CH3)3(N(CH3)2) + B(OH)(OSiH3)2 → Si(CH3)3(OB(OSiH3)2) + HN(CH3)2", "note": "Its own record has doubts.", "ωB97M-V": 36.3, "PW6B95-D3(BJ)": 40.0, "PBE0-D3(BJ)": 37.8, "r²SCAN-D4": 34.4}], "agreement": {"margin": 4.0, "all methods": {"on_each_member's_sign": {"agree": 29, "disagree": 0, "too_close_to_tell": 2}, "on_each_pair's_order": {"agree": 422, "disagree": 2, "too_close_to_tell": 41}}, "PW6B95-D3(BJ) against ωB97M-V": {"on_each_member's_sign": {"agree": 30, "disagree": 0, "too_close_to_tell": 1}, "on_each_pair's_order": {"agree": 438, "disagree": 0, "too_close_to_tell": 27}, "mean_difference": -0.865, "mean_absolute_difference_as_percent_of_the_mean_size": 3.2, "mean_absolute_difference_in_changes_between_members_as_percent_of_their_mean_size": 5.2}, "PBE0-D3(BJ) against ωB97M-V": {"on_each_member's_sign": {"agree": 29, "disagree": 0, "too_close_to_tell": 2}, "on_each_pair's_order": {"agree": 426, "disagree": 1, "too_close_to_tell": 38}, "mean_difference": 0.294, "mean_absolute_difference_as_percent_of_the_mean_size": 5.3, "mean_absolute_difference_in_changes_between_members_as_percent_of_their_mean_size": 9.5}, "r²SCAN-D4 against ωB97M-V": {"on_each_member's_sign": {"agree": 30, "disagree": 0, "too_close_to_tell": 1}, "on_each_pair's_order": {"agree": 428, "disagree": 2, "too_close_to_tell": 35}, "mean_difference": 0.787, "mean_absolute_difference_as_percent_of_the_mean_size": 5.9, "mean_absolute_difference_in_changes_between_members_as_percent_of_their_mean_size": 10.4}}}]}